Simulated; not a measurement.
{"material": "R-3m NaRhO₂(0001) on I-4 InPS₄(100)", "family": "junctions of semiconductors and insulators", "design": {"substrate": "InPS4", "film": "NaRhO2", "fit": 1}, "method": "One abrupt interface between two stoichiometric slabs in vacuum, at 0 K, with the film strained to the substrate. Indices are on the axes of each space group's standard setting. Each crystal was relaxed beforehand in r²SCAN+rVV10 in VASP. The learned potential PET-MAD ranked its faces and endings, and with D3 chose the arrangement, and but for magnetic metals and some other magnets set the film's thinning and inner displacements and each slab's far face, which DFT holds as they are. r²SCAN+rVV10 in our DFT code (PAW, 480 eV, dipole correction) relaxed up to 6 Å on each side of the interface, and the same atoms of each slab alone, for up to three pairs of endings. The values are those of the pair with the highest work of separation less the cost of its two cuts, which is the potential's less what the bare slabs gain in DFT. Band edges are those of the unstrained bulk crystals in HSE06, plus any spin–orbit shift from r²SCAN in VASP, lined up by the atoms' potentials in each slab's middle, and followed to the interface along any field there.", "check_against_measurements": {"summary": "The valence offsets were compared with published measurements on 103 pairs, whatever face was measured, and the conduction offsets on 40, many of them derived from measured gaps. They were 0.91 and 0.93 eV off (root mean square). Half of the valence offsets were within 0.38 eV, but 19 missed by over 1 eV, and the worst by 3.9 eV. Sorted afterwards, those with a face that is said to be made neutral by a partly filled plane, or with a warning of a field, did no better than predicting no change, and those with a gap of over 6 eV were about 1.2 eV off. The work and the dipole are unchecked. About a fifth of the library was added after this comparison: most of its magnets, ordered alloys and semimetals, every crystal of over 24 atoms, and those with Pr, Nd or a noble gas.", "properties": {"valence offset": {"bar": "missed, with a mean error in a change of 0.92 eV, against a bar of 0.35 and 1.76 for predicting no change", "least_change_taken_as_resolved": "0.95 eV"}, "conduction offset": {"bar": "missed, with a mean error in a change of 0.70 eV, against a bar of 0.35 and 1.42 for predicting no change", "least_change_taken_as_resolved": "0.95 eV"}}}, "known_limit": "Our DFT code often warns that a k-mesh, which is shifted off Γ, lacks the crystal's symmetry. For 107 bulk crystals with that warning, the HSE06 gaps were within 0.1 eV of VASP's. Its effect on the slabs is untested.", "warnings": ["Nothing tests how far the two crystals would react in time, or whether this interface could be grown. Other faces, endings or oxygen contents can give very different values."], "caution": "Some of these results are doubtful; see the notes after them.", "substrate": {"formula": "InPS4", "space_group": "I-4", "lattice_lengths_A": [5.637, 5.637, 9.058], "face": "(100)", "cells_in_the_ending": 1, "outer_planes_before_relaxing": "S₂, InP at 1.3 Å, S₂ at 2.6 Å, S₂ at 2.9 Å (the cut goes through a plane of S₃, and leaves it partly filled, with S₂)", "on_the_relaxed_bare_face": "each element's outermost atom lies at a depth of 0.0 Å for S, 1.2 Å for P and 2.0 Å for In", "hse06_gap_eV": 3.47, "r2scan_rvv10_gap_without_spin_orbit_coupling_eV": 2.81, "spin_orbit_coupling_included": true, "bare_ionisation_energy_eV": 7.36, "bare_electron_affinity_eV": 3.89}, "film": {"formula": "NaRhO2", "space_group": "R-3m", "lattice_lengths_A": [3.111, 3.111, 15.156], "face": "(0001)", "cells_in_the_ending": 2, "outer_planes_before_relaxing": "Na, O₂ at 1.5 Å, Rh₂ at 2.5 Å", "on_the_relaxed_bare_face": "each element's outermost atom lies at a depth of 0.0 Å for Na, 1.2 Å for O and 2.3 Å for Rh", "note": "The lattice lengths are the unstrained crystal's, and the bare levels the strained film's.", "hse06_gap_eV": 3.25, "r2scan_rvv10_gap_without_spin_orbit_coupling_eV": 1.73, "spin_orbit_coupling_included": true, "bare_ionisation_energy_eV": 3.07, "bare_electron_affinity_eV": -0.18}, "fit": "6 cells of NaRhO₂(0001) on 1 of InPS₄(100), with [1-100] along [010], in 51.1 Å² and 138 atoms; the film is strained by +4.6% and −2.9% in the plane and −0.4% along its normal", "values": {"valence_offset_eV": 1.19, "conduction_offset_eV": 0.97, "work_of_separation_J_per_m2": 0.68, "shortest_distance_across_A": 2.86, "interface_dipole_eV": -3.1, "alignment": "staggered (type II), with the lower conduction edge in InPS₄ and the higher valence edge in NaRhO₂"}, "standard_errors": {}, "definitions": {"valence_offset_eV": "The film's valence edge less the substrate's.", "conduction_offset_eV": "The film's conduction edge less the substrate's.", "work_of_separation_J_per_m2": "The energy to part the interface into two relaxed slabs, with the film still strained.", "shortest_distance_across_A": "The shortest distance between an atom of the substrate and one of the film.", "interface_dipole_eV": "How far joining raises the film's levels against the substrate's, from where a common vacuum level puts them."}, "search": ["the learned potential PET-MAD, with D3's dispersion, relaxed 32 placings, and has a work of separation of 0.89 J/m² for this one", "InPS₄ ends, before relaxing and in one cell of its face, in S₂, InP at 1.3 Å, S₂ at 2.6 Å, S₂ at 2.9 Å (the cut goes through a plane of S₃, and leaves it partly filled, with S₂)", "NaRhO₂(0001) is made neutral by a partly filled outer plane, and ends, before relaxing and in 2 cells of its face, in Na, O₂ at 1.5 Å, Rh₂ at 2.5 Å"], "other_endings": [], "bonding": "shortest distance across 2.86 Å (Na–S, the film's atom first); contacts within 1.17 times their covalent radii and 0.7 Å of both atoms' shortest: Na–S 9.8 per nm² at 2.86–3.17 Å", "structure": {"cell_A": [[5.637, 0.0, 0.0], [0.0, 9.058, 0.0], [0.0, 0.0, 53.76]], "symbols": "S S In P S S S S In P S S S S In P S S S S In P S S S S In P S S S S In P S S S S In P S S Na O O Rh Rh O O Na Na O O Rh Rh O O Na Na O O Rh Rh O O Na Na O O Rh Rh O O Na Na O O Rh Rh O O Na Na O O Rh Rh O O Na Na O O Rh Rh O O Na Na O O Rh Rh O O Na Na O O Rh Rh O O Na Na O O Rh Rh O O Na Na O O Rh Rh O O Na Na O O Rh Rh O O Na", "substrate_atoms": 42, "positions_from_the_learned_potential_A": [[3.79, 7.94, 6.54], [1.34, 5.67, 6.69], [5.18, 8.21, 8.54], [2.59, 6.72, 7.7], [4.07, 5.72, 8.85], [1.82, 7.91, 9.25], [1.07, 3.35, 9.35], [4.23, 1.2, 9.61], [2.82, 4.53, 10.7], [5.63, 2.24, 10.69], [1.33, 1.14, 11.77], [4.55, 3.34, 12.05], [3.91, 7.87, 12.17], [1.47, 5.71, 12.43], [0.0, 0.0, 13.52], [2.82, 6.79, 13.52], [4.17, 5.71, 14.61], [1.73, 7.87, 14.87], [1.09, 3.34, 14.99], [4.29, 1.18, 15.25], [2.82, 4.53, 16.34], [0.0, 2.26, 16.34], [1.35, 1.18, 17.43], [4.55, 3.34, 17.69], [3.91, 7.87, 17.81], [1.47, 5.71, 18.07], [0.0, 0.0, 19.16], [2.82, 6.79, 19.16], [4.17, 5.71, 20.25], [1.74, 7.92, 20.54], [1.07, 3.27, 20.59], [4.41, 1.01, 21.09], [2.9, 4.35, 21.85], [0.1, 2.22, 22.04], [1.44, 1.37, 23.33], [4.62, 3.37, 23.33], [4.04, 7.67, 23.31], [1.69, 5.48, 23.79], [0.85, 8.01, 23.48], [3.18, 6.58, 24.84], [4.23, 5.49, 26.09], [1.97, 7.94, 25.84], [0.35, 0.65, 47.22], [2.13, 0.65, 45.9], [4.99, 8.2, 45.95], [3.98, 0.65, 44.95], [1.18, 8.2, 44.88], [0.17, 0.65, 43.89], [3.03, 8.2, 43.9], [4.88, 8.2, 42.41], [2.06, 0.65, 42.41], [1.11, 8.2, 40.93], [3.93, 0.65, 40.93], [2.95, 8.2, 39.91], [0.14, 0.65, 39.91], [4.8, 8.2, 38.9], [1.98, 0.65, 38.9], [3.89, 0.65, 37.4], [1.08, 8.2, 37.4], [0.17, 0.65, 35.9], [2.99, 8.2, 35.9], [2.01, 0.65, 34.88], [4.83, 8.2, 34.88], [3.86, 0.65, 33.86], [1.04, 8.2, 33.86], [2.91, 8.21, 32.36], [0.1, 0.66, 32.35], [4.79, 8.21, 30.89], [1.95, 0.67, 30.88], [0.98, 8.21, 29.84], [3.78, 0.66, 29.86], [2.84, 8.19, 28.91], [5.58, 0.66, 28.78], [4.61, 8.03, 27.48], [0.35, 3.67, 47.22], [2.13, 3.67, 45.9], [4.99, 2.16, 45.95], [3.98, 3.67, 44.95], [1.18, 2.16, 44.88], [0.17, 3.67, 43.89], [3.03, 2.16, 43.9], [4.88, 2.16, 42.41], [2.06, 3.67, 42.41], [1.11, 2.16, 40.93], [3.93, 3.67, 40.93], [2.95, 2.16, 39.91], [0.14, 3.67, 39.91], [4.8, 2.16, 38.9], [1.98, 3.67, 38.9], [3.89, 3.67, 37.4], [1.08, 2.16, 37.4], [0.17, 3.67, 35.9], [2.99, 2.16, 35.9], [2.01, 3.67, 34.88], [4.83, 2.16, 34.88], [3.86, 3.67, 33.86], [1.04, 2.16, 33.86], [2.92, 2.15, 32.36], [0.08, 3.66, 32.37], [4.8, 2.17, 30.87], [1.94, 3.63, 30.92], [0.98, 2.16, 29.81], [3.78, 3.68, 29.88], [2.84, 2.18, 28.86], [5.64, 3.72, 28.87], [4.58, 2.37, 27.42], [0.35, 6.69, 47.22], [2.13, 6.69, 45.9], [4.99, 5.18, 45.95], [3.98, 6.69, 44.95], [1.18, 5.18, 44.88], [0.17, 6.69, 43.89], [3.03, 5.18, 43.9], [4.88, 5.18, 42.41], [2.06, 6.69, 42.41], [1.11, 5.18, 40.93], [3.93, 6.69, 40.93], [2.95, 5.18, 39.91], [0.14, 6.69, 39.91], [4.8, 5.18, 38.9], [1.98, 6.69, 38.9], [3.89, 6.69, 37.4], [1.08, 5.18, 37.4], [0.17, 6.69, 35.9], [2.99, 5.18, 35.9], [2.01, 6.69, 34.88], [4.83, 5.18, 34.88], [3.86, 6.69, 33.86], [1.04, 5.18, 33.86], [2.9, 5.18, 32.38], [0.08, 6.7, 32.38], [4.74, 5.17, 30.96], [1.93, 6.72, 30.93], [0.95, 5.18, 29.95], [3.78, 6.68, 29.91], [2.76, 5.19, 28.97], [0.0, 6.66, 28.92], [1.31, 5.51, 27.27]], "relaxed_positions_A": [[3.79, 7.94, 6.54], [1.34, 5.67, 6.69], [5.18, 8.21, 8.54], [2.59, 6.72, 7.7], [4.07, 5.72, 8.85], [1.82, 7.91, 9.25], [1.07, 3.35, 9.35], [4.23, 1.2, 9.61], [2.82, 4.53, 10.7], [5.63, 2.24, 10.69], [1.33, 1.14, 11.77], [4.55, 3.34, 12.05], [3.91, 7.87, 12.17], [1.47, 5.71, 12.43], [0.0, 0.0, 13.52], [2.82, 6.79, 13.52], [4.17, 5.71, 14.61], [1.73, 7.87, 14.87], [1.09, 3.34, 14.99], [4.29, 1.18, 15.25], [2.82, 4.53, 16.34], [0.0, 2.26, 16.34], [1.35, 1.18, 17.43], [4.55, 3.34, 17.69], [3.91, 7.87, 17.81], [1.47, 5.71, 18.07], [0.0, 0.0, 19.16], [2.82, 6.79, 19.16], [4.17, 5.71, 20.25], [1.71, 7.88, 20.51], [1.07, 3.38, 20.56], [4.43, 1.06, 21.06], [2.82, 4.45, 21.94], [0.13, 2.3, 22.04], [1.48, 1.49, 23.29], [4.61, 3.41, 23.31], [3.8, 7.74, 23.34], [1.6, 5.33, 23.96], [0.78, 8.03, 23.44], [3.03, 6.59, 24.88], [4.21, 5.56, 26.08], [1.84, 7.9, 25.95], [0.35, 0.67, 47.31], [2.13, 0.67, 45.99], [4.99, 8.22, 46.04], [3.97, 0.67, 45.04], [1.18, 8.22, 44.97], [0.16, 0.67, 43.97], [3.02, 8.22, 43.99], [4.87, 8.22, 42.5], [2.06, 0.67, 42.5], [1.1, 8.22, 41.02], [3.92, 0.67, 41.02], [2.95, 8.22, 40.0], [0.13, 0.67, 40.0], [4.79, 8.22, 38.98], [1.97, 0.67, 38.98], [3.89, 0.67, 37.48], [1.07, 8.22, 37.48], [0.16, 0.67, 35.99], [2.98, 8.22, 35.99], [2.01, 0.67, 34.97], [4.83, 8.22, 34.97], [3.85, 0.67, 33.95], [1.03, 8.22, 33.95], [2.9, 8.23, 32.44], [0.09, 0.68, 32.43], [4.78, 8.23, 30.91], [1.94, 0.68, 30.91], [0.97, 8.22, 29.9], [3.78, 0.68, 29.9], [2.83, 8.21, 29.0], [5.59, 0.67, 28.87], [4.59, 8.02, 27.48], [0.35, 3.69, 47.31], [2.13, 3.69, 45.99], [4.99, 2.18, 46.04], [3.97, 3.69, 45.04], [1.18, 2.18, 44.97], [0.16, 3.69, 43.97], [3.02, 2.18, 43.99], [4.87, 2.18, 42.5], [2.06, 3.69, 42.5], [1.1, 2.18, 41.02], [3.92, 3.69, 41.02], [2.95, 2.18, 40.0], [0.13, 3.69, 40.0], [4.79, 2.18, 38.98], [1.97, 3.69, 38.98], [3.89, 3.69, 37.48], [1.07, 2.18, 37.48], [0.16, 3.69, 35.99], [2.98, 2.18, 35.99], [2.01, 3.69, 34.97], [4.83, 2.18, 34.97], [3.85, 3.69, 33.95], [1.03, 2.18, 33.95], [2.9, 2.17, 32.44], [0.07, 3.68, 32.45], [4.78, 2.18, 30.9], [1.94, 3.65, 30.95], [0.97, 2.18, 29.87], [3.77, 3.7, 29.93], [2.83, 2.19, 28.93], [5.63, 3.73, 28.94], [4.57, 2.4, 27.45], [0.35, 6.71, 47.31], [2.13, 6.71, 45.99], [4.99, 5.2, 46.04], [3.97, 6.71, 45.04], [1.18, 5.2, 44.97], [0.16, 6.71, 43.97], [3.02, 5.2, 43.99], [4.87, 5.2, 42.5], [2.06, 6.71, 42.5], [1.1, 5.2, 41.02], [3.92, 6.71, 41.02], [2.95, 5.2, 40.0], [0.13, 6.71, 40.0], [4.79, 5.2, 38.98], [1.97, 6.71, 38.98], [3.89, 6.71, 37.48], [1.07, 5.2, 37.48], [0.16, 6.71, 35.99], [2.98, 5.2, 35.99], [2.01, 6.71, 34.97], [4.83, 5.2, 34.97], [3.85, 6.71, 33.95], [1.03, 5.2, 33.95], [2.89, 5.2, 32.46], [0.07, 6.72, 32.45], [4.73, 5.19, 30.99], [1.93, 6.74, 30.97], [0.95, 5.2, 30.0], [3.77, 6.7, 29.95], [2.76, 5.21, 29.03], [-0.01, 6.68, 28.99], [1.29, 5.43, 27.29]], "largest_force_eV_per_A": 0.012}, "notes_on_the_results": {"warnings": ["InPS₄'s bare levels, and so the dipole, are those of its partly filled plane, and may be far from a real surface's. So may the line-up, where the crystals hardly bond.", "Alone, the slab of NaRhO₂ has states deep in its gap, as a face that isn't fully reconstructed does. Its bare levels, the dipole and the work may therefore be far from a real surface's, and so may the line-up where the crystals hardly bond.", "The joined cell has next to no gap in r²SCAN, so the offsets depend on how the states there are filled.", "The joined cell has rearranged, moving an atom of In in InPS₄ by 1.9 Å and an atom of Na in NaRhO₂ by 2.1 Å, and another search could end elsewhere.", "Alone, the slab of NaRhO₂ has rearranged, moving an atom of Na by 2.9 Å. Its bare levels are that slab's, and the work is measured against it."]}, "run_times": ["structure search with the learned potential PET-MAD and D3 (138 atoms): 227 s on 16 vCPUs (Intel Xeon).", "r²SCAN+rVV10 potentials and edges of a bulk crystal in our DFT code, 2 runs (4 to 6 atoms): 4 to 9 s each on 16 vCPUs (AMD EPYC).", "HSE06 band edges of a bulk crystal in our DFT code, 2 runs (4 to 6 atoms): 7 to 31 s each on 16 vCPUs (AMD EPYC, Intel Xeon).", "r²SCAN+rVV10 relaxation of a slab in our DFT code, 3 runs (96 to 138 atoms): 534 to 3,666 s each on 16 vCPUs (AMD EPYC).", "r²SCAN+rVV10 single point of a slab in our DFT code, 2 runs (96 to 138 atoms): 684 to 714 s each on 16 vCPUs (AMD EPYC, Intel Xeon).", "r²SCAN+rVV10 relaxation of a slab in our DFT code (42 atoms): 27 s on 16 vCPUs (AMD EPYC).", "r²SCAN+rVV10 single point of a slab in our DFT code (42 atoms): 25 s on 16 vCPUs (AMD EPYC)."]}